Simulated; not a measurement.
{"material": "Fm-3m PbTe(111) on P6₃/mmc Zr₂N₂S(0001)", "family": "junctions of semiconductors and insulators", "design": {"substrate": "Zr2N2S", "film": "PbTe", "fit": 1}, "method": "One abrupt interface between two stoichiometric slabs in vacuum, at 0 K, with the film strained to the substrate. Indices are on the axes of each space group's standard setting. Each crystal was relaxed beforehand in r²SCAN+rVV10 in VASP. The learned potential PET-MAD ranked its faces and endings, and with D3 chose the arrangement, and but for magnetic metals and some other magnets set the film's thinning and inner displacements and each slab's far face, which DFT holds as they are. r²SCAN+rVV10 in our DFT code (PAW, 480 eV, dipole correction) relaxed up to 6 Å on each side of the interface, and the same atoms of each slab alone, for up to three pairs of endings. The values are those of the pair with the highest work of separation less the cost of its two cuts, which is the potential's. Band edges are those of the unstrained bulk crystals in HSE06, plus any spin–orbit shift, lined up by the atoms' potentials in each slab's middle, and followed to the interface along any field there. The spin–orbit shifts of PbTe are HSE06's own, on that build. They're how far the whole zone's edges move, against the mean potential, when the coupling is turned on. The spin–orbit shifts of Zr₂N₂S are from r²SCAN in VASP.", "check_against_measurements": {"summary": "The valence offsets were compared with published measurements on 103 pairs, whatever face was measured, and the conduction offsets on 40, many of them derived from measured gaps. They were 0.91 and 0.93 eV off (root mean square). Half of the valence offsets were within 0.38 eV, but 19 missed by over 1 eV, and the worst by 3.9 eV. Sorted afterwards, those with a face that is said to be made neutral by a partly filled plane, or with a warning of a field, did no better than predicting no change, and those with a gap of over 6 eV were about 1.2 eV off. The work and the dipole are unchecked. About a fifth of the library was added after this comparison: most of its magnets, ordered alloys and semimetals, every crystal of over 24 atoms, and those with Pr, Nd or a noble gas.", "properties": {"valence offset": {"bar": "missed, with a mean error in a change of 0.92 eV, against a bar of 0.35 and 1.76 for predicting no change", "least_change_taken_as_resolved": "0.95 eV"}, "conduction offset": {"bar": "missed, with a mean error in a change of 0.70 eV, against a bar of 0.35 and 1.42 for predicting no change", "least_change_taken_as_resolved": "0.95 eV"}}}, "known_limit": "Our DFT code often warns that a k-mesh, which is shifted off Γ, lacks the crystal's symmetry. For 107 bulk crystals with that warning, the HSE06 gaps were within 0.1 eV of VASP's. Its effect on the slabs is untested.", "warnings": ["Nothing tests how far the two crystals would react in time, or whether this interface could be grown. Other faces, endings or oxygen contents can give very different values."], "caution": "Some of these results are doubtful; see the notes after them.", "substrate": {"formula": "Zr2N2S", "space_group": "P6_3/mmc", "lattice_lengths_A": [3.612, 3.612, 12.842], "face": "(0001)", "cells_in_the_ending": 1, "outer_planes_before_relaxing": "N, Zr at 0.4 Å, S at 2.3 Å", "on_the_relaxed_bare_face": "each element's outermost atom lies at a depth of 0.0 Å for N, 0.5 Å for Zr and 2.4 Å for S", "hse06_gap_eV": 1.43, "r2scan_rvv10_gap_without_spin_orbit_coupling_eV": 0.88, "spin_orbit_coupling_included": true, "bare_ionisation_energy_eV": 5.73, "bare_electron_affinity_eV": 4.3}, "film": {"formula": "PbTe", "space_group": "Fm-3m", "lattice_lengths_A": [6.508, 6.508, 6.508], "face": "(111)", "cells_in_the_ending": 2, "outer_planes_before_relaxing": "Pb, Te₂ at 1.9 Å", "on_the_relaxed_bare_face": "each element's outermost atom lies at a depth of 0.0 Å for Pb and 1.4 Å for Te", "note": "The lattice lengths are the unstrained crystal's, and the bare levels the strained film's.", "hse06_gap_eV": 0.2, "r2scan_rvv10_gap_without_spin_orbit_coupling_eV": 1.03, "spin_orbit_coupling_included": true, "bare_ionisation_energy_eV": 4.4, "bare_electron_affinity_eV": 4.2}, "fit": "4 cells of PbTe(111) on 7 of Zr₂N₂S(0001), with [1-10] along [5-4-10], in 79.1 Å² and 188 atoms; the film is strained by +3.8% and +3.8% in the plane and −4.9% along its normal", "values": {"valence_offset_eV": 1.2, "conduction_offset_eV": -0.03, "work_of_separation_J_per_m2": 0.35, "shortest_distance_across_A": 2.73, "interface_dipole_eV": -0.14, "alignment": "between types I and II, as the two conduction edges are nearly level"}, "standard_errors": {}, "definitions": {"valence_offset_eV": "The film's valence edge less the substrate's.", "conduction_offset_eV": "The film's conduction edge less the substrate's.", "work_of_separation_J_per_m2": "The energy to part the interface into two relaxed slabs, with the film still strained.", "shortest_distance_across_A": "The shortest distance between an atom of the substrate and one of the film.", "interface_dipole_eV": "How far joining raises the film's levels against the substrate's, from where a common vacuum level puts them."}, "search": ["the learned potential PET-MAD, with D3's dispersion, relaxed 32 placings, and has a work of separation of 0.41 J/m² for this one", "Zr₂N₂S ends, before relaxing and in one cell of its face, in N, Zr at 0.4 Å, S at 2.3 Å", "PbTe(111) is made neutral by a partly filled outer plane, and ends, before relaxing and in 2 cells of its face, in Pb, Te₂ at 1.9 Å"], "other_endings": [], "bonding": "shortest distance across 2.73 Å (Pb–N, the film's atom first); contacts within 1.17 times their covalent radii and 0.7 Å of both atoms' shortest: Pb–Zr 2.5 per nm² at 3.16–3.23 Å", "structure": {"cell_A": [[-1.806, 9.384, 0.0], [-7.223, -6.256, 0.0], [0.0, 0.0, 60.48]], "symbols": "N Zr S Zr N N Zr S Zr N N Zr S Zr N N Zr S Zr N N Zr S Zr N N Zr S Zr N N Zr S Zr N N Zr S Zr N N Zr S Zr N N Zr S Zr N N Zr S Zr N N Zr S Zr N N Zr S Zr N N Zr S Zr N N Zr S Zr N N Zr S Zr N N Zr S Zr N N Zr S Zr N N Zr S Zr N N Zr S Zr N N Zr S Zr N N Zr S Zr N N Zr S Zr N N Zr S Zr N N Zr S Zr N N Zr S Zr N N Zr S Zr N N Zr S Zr N Pb Te Te Pb Pb Te Te Pb Pb Te Te Pb Pb Te Te Pb Pb Te Te Pb Pb Te Te Pb Pb Te Te Pb Pb Te Te Pb Pb Te Te Pb Pb Te Te Pb Pb Te Te Pb Pb Te Te Pb", "substrate_atoms": 140, "positions_from_the_learned_potential_A": [[-3.61, -2.08, 6.61], [-5.42, -1.04, 7.15], [-5.42, -3.13, 9.02], [-5.42, -1.04, 10.92], [-3.61, -2.09, 11.36], [-5.42, -1.04, 13.1], [-3.61, -2.09, 13.54], [-5.42, -3.13, 15.44], [-3.61, -2.09, 17.33], [-5.42, -1.04, 17.78], [-3.61, -2.09, 19.52], [-5.42, -1.04, 19.96], [-5.42, -3.13, 21.86], [-5.42, -1.04, 23.75], [-3.61, -2.09, 24.2], [-5.42, -1.04, 25.94], [-3.61, -2.08, 26.36], [-5.41, -3.11, 28.29], [-3.61, -2.07, 30.19], [-5.42, -1.03, 30.69], [-5.42, 1.05, 6.61], [-7.22, 2.09, 7.15], [-7.22, 0.0, 9.02], [-7.23, 2.09, 10.92], [-5.42, 1.04, 11.36], [-7.22, 2.09, 13.1], [-5.42, 1.04, 13.54], [-7.22, -0.0, 15.44], [-5.42, 1.04, 17.33], [-7.22, 2.09, 17.78], [-5.42, 1.04, 19.52], [-7.22, 2.09, 19.96], [-7.22, -0.0, 21.86], [-7.22, 2.09, 23.75], [-5.42, 1.04, 24.2], [-7.22, 2.08, 25.94], [-5.42, 1.04, 26.36], [-7.24, -0.0, 28.3], [-5.42, 1.01, 30.1], [-7.21, 2.08, 30.71], [-1.8, 1.05, 6.61], [-3.61, 2.09, 7.15], [-3.61, 0.0, 9.02], [-3.61, 2.09, 10.92], [-1.81, 1.04, 11.36], [-3.61, 2.09, 13.1], [-1.81, 1.04, 13.54], [-3.61, -0.0, 15.44], [-1.81, 1.04, 17.33], [-3.61, 2.09, 17.78], [-1.81, 1.04, 19.52], [-3.61, 2.09, 19.96], [-3.61, -0.0, 21.86], [-3.61, 2.09, 23.75], [-1.81, 1.04, 24.2], [-3.61, 2.08, 25.94], [-1.8, 1.05, 26.35], [-3.61, -0.02, 28.29], [-1.77, 1.02, 30.07], [-3.63, 2.06, 30.69], [-3.61, 4.18, 6.61], [-5.42, 5.22, 7.15], [-5.42, 3.13, 9.02], [-5.42, 5.21, 10.92], [-3.61, 4.17, 11.36], [-5.42, 5.21, 13.1], [-3.61, 4.17, 13.54], [-5.42, 3.13, 15.44], [-3.61, 4.17, 17.33], [-5.42, 5.21, 17.78], [-3.61, 4.17, 19.52], [-5.42, 5.21, 19.96], [-5.42, 3.13, 21.86], [-5.42, 5.21, 23.75], [-3.61, 4.17, 24.2], [-5.41, 5.22, 25.94], [-3.61, 4.17, 26.36], [-5.42, 3.13, 28.28], [-3.62, 4.18, 30.16], [-5.44, 5.22, 30.69], [-7.22, 4.18, 6.61], [-7.22, -4.16, 7.15], [-7.22, -6.25, 9.02], [-7.23, -4.17, 10.92], [-7.22, 4.17, 11.36], [-7.22, -4.17, 13.1], [-7.22, 4.17, 13.54], [0.0, 0.0, 15.44], [-7.22, 4.17, 17.33], [-7.22, -4.17, 17.78], [-7.22, 4.17, 19.52], [-7.22, -4.17, 19.96], [0.0, 0.0, 21.86], [-7.22, -4.17, 23.75], [-7.22, 4.17, 24.2], [-7.22, -4.17, 25.94], [-7.22, 4.17, 26.35], [-9.02, 3.11, 28.28], [-7.21, 4.22, 30.07], [-7.21, -4.18, 30.65], [-7.22, -2.08, 6.61], [-1.8, 5.22, 7.15], [-1.81, 3.13, 9.02], [-1.81, 5.21, 10.92], [-7.22, -2.09, 11.36], [-1.81, 5.21, 13.1], [-7.22, -2.09, 13.54], [-1.81, 3.13, 15.44], [-7.22, -2.09, 17.33], [-1.81, 5.21, 17.78], [-7.22, -2.09, 19.52], [-1.81, 5.21, 19.96], [-1.81, 3.13, 21.86], [-1.81, 5.21, 23.75], [-7.22, -2.09, 24.2], [-1.81, 5.21, 25.94], [-7.23, -2.08, 26.36], [-1.82, 3.13, 28.29], [-7.23, -2.08, 30.14], [-1.82, 5.19, 30.7], [-1.8, 7.31, 6.61], [-1.8, -1.04, 7.15], [-3.61, 6.26, 9.02], [-1.81, -1.04, 10.92], [-1.81, 7.3, 11.36], [-1.81, -1.04, 13.1], [-1.81, 7.3, 13.54], [-3.61, 6.26, 15.44], [-1.81, 7.3, 17.33], [-1.81, -1.04, 17.78], [-1.81, 7.3, 19.52], [-1.81, -1.04, 19.96], [-3.61, 6.26, 21.86], [-1.81, -1.04, 23.75], [-1.81, 7.3, 24.2], [-1.81, -1.04, 25.94], [-1.81, 7.3, 26.36], [-3.61, 6.25, 28.32], [-1.82, 7.27, 30.17], [-1.78, -1.03, 30.69], [-3.49, 6.29, 53.87], [-4.38, -3.6, 52.44], [-0.84, -0.67, 52.42], [-8.0, 0.55, 50.72], [-4.39, 3.68, 50.43], [-3.51, 6.21, 48.77], [-7.12, 3.08, 48.77], [-0.8, -0.56, 46.98], [-4.42, -3.69, 46.98], [-8.03, 0.48, 45.19], [-4.42, 3.61, 45.19], [-7.12, 3.08, 43.41], [-6.22, -1.61, 43.41], [-0.8, -0.56, 41.62], [-4.42, -3.69, 41.62], [-7.12, -4.21, 39.83], [-8.03, 0.48, 39.83], [-7.1, 3.13, 38.11], [-6.2, -1.64, 38.06], [-4.47, -3.66, 36.32], [-0.84, -0.67, 36.08], [-7.14, -4.17, 34.63], [-8.04, 0.55, 34.31], [-7.12, 3.06, 33.09], [-6.2, -1.53, 53.87], [-1.67, 4.22, 52.44], [-5.35, 0.89, 52.42], [-3.49, -1.01, 50.72], [-7.1, -4.14, 50.43], [-6.22, -1.61, 48.77], [-2.61, 1.52, 48.77], [-5.32, 1.0, 46.98], [-1.71, 4.13, 46.98], [-3.51, -1.09, 45.19], [-7.12, -4.21, 45.19], [-2.61, 1.52, 43.41], [-3.51, 6.21, 43.41], [-5.32, 1.0, 41.62], [-1.71, 4.13, 41.62], [-4.42, 3.61, 39.83], [-3.51, -1.09, 39.83], [-2.61, 1.58, 38.09], [-3.53, 6.2, 38.11], [-1.73, 4.02, 36.32], [-5.35, 0.88, 36.03], [-4.28, 3.55, 34.34], [-3.54, -1.14, 34.39], [-2.58, 1.43, 33.11]], "relaxed_positions_A": [[-3.61, -2.08, 6.61], [-5.42, -1.04, 7.15], [-5.42, -3.13, 9.02], [-5.42, -1.04, 10.92], [-3.61, -2.09, 11.36], [-5.42, -1.04, 13.1], [-3.61, -2.09, 13.54], [-5.42, -3.13, 15.44], [-3.61, -2.09, 17.33], [-5.42, -1.04, 17.78], [-3.61, -2.09, 19.52], [-5.42, -1.04, 19.96], [-5.42, -3.13, 21.86], [-5.42, -1.04, 23.75], [-3.61, -2.09, 24.2], [-5.42, -1.04, 25.94], [-3.61, -2.09, 26.38], [-5.42, -3.12, 28.28], [-3.62, -2.08, 30.2], [-5.43, -1.04, 30.66], [-5.42, 1.05, 6.61], [-7.22, 2.09, 7.15], [-7.22, 0.0, 9.02], [-7.23, 2.09, 10.92], [-5.42, 1.04, 11.36], [-7.22, 2.09, 13.1], [-5.42, 1.04, 13.54], [-7.22, 0.0, 15.44], [-5.42, 1.04, 17.33], [-7.22, 2.09, 17.78], [-5.42, 1.04, 19.52], [-7.22, 2.09, 19.96], [-7.22, 0.0, 21.86], [-7.22, 2.09, 23.75], [-5.42, 1.04, 24.2], [-7.22, 2.08, 25.94], [-5.42, 1.04, 26.37], [-7.24, -0.01, 28.28], [-5.43, 1.01, 30.12], [-7.22, 2.08, 30.66], [-1.8, 1.05, 6.61], [-3.61, 2.09, 7.15], [-3.61, 0.0, 9.02], [-3.61, 2.09, 10.92], [-1.81, 1.04, 11.36], [-3.61, 2.09, 13.1], [-1.81, 1.04, 13.54], [-3.61, 0.0, 15.44], [-1.81, 1.04, 17.33], [-3.61, 2.09, 17.78], [-1.81, 1.04, 19.52], [-3.61, 2.09, 19.96], [-3.61, 0.0, 21.86], [-3.61, 2.09, 23.75], [-1.81, 1.04, 24.2], [-3.61, 2.08, 25.94], [-1.81, 1.04, 26.37], [-3.62, -0.02, 28.27], [-1.79, 1.02, 30.11], [-3.64, 2.06, 30.64], [-3.61, 4.18, 6.61], [-5.42, 5.22, 7.15], [-5.42, 3.13, 9.02], [-5.42, 5.21, 10.92], [-3.61, 4.17, 11.36], [-5.42, 5.21, 13.1], [-3.61, 4.17, 13.54], [-5.42, 3.13, 15.44], [-3.61, 4.17, 17.33], [-5.42, 5.21, 17.78], [-3.61, 4.17, 19.52], [-5.42, 5.21, 19.96], [-5.42, 3.13, 21.86], [-5.42, 5.21, 23.75], [-3.61, 4.17, 24.2], [-5.42, 5.21, 25.94], [-3.61, 4.17, 26.38], [-5.42, 3.13, 28.26], [-3.63, 4.17, 30.18], [-5.44, 5.22, 30.67], [-7.22, 4.18, 6.61], [-7.22, -4.16, 7.15], [-7.22, -6.25, 9.02], [-7.23, -4.17, 10.92], [-7.22, 4.17, 11.36], [-7.22, -4.17, 13.1], [-7.22, 4.17, 13.54], [0.0, 0.0, 15.44], [-7.22, 4.17, 17.33], [-7.22, -4.17, 17.78], [-7.22, 4.17, 19.52], [-7.22, -4.17, 19.96], [0.0, 0.0, 21.86], [-7.22, -4.17, 23.75], [-7.22, 4.17, 24.2], [-7.22, -4.17, 25.94], [-7.22, 4.17, 26.37], [-9.03, 3.11, 28.27], [-7.23, 4.2, 30.11], [-7.23, -4.18, 30.64], [-7.22, -2.08, 6.61], [-1.8, 5.22, 7.15], [-1.81, 3.13, 9.02], [-1.81, 5.21, 10.92], [-7.22, -2.09, 11.36], [-1.81, 5.21, 13.1], [-7.22, -2.09, 13.54], [-1.81, 3.13, 15.44], [-7.22, -2.09, 17.33], [-1.81, 5.21, 17.78], [-7.22, -2.09, 19.52], [-1.81, 5.21, 19.96], [-1.81, 3.13, 21.86], [-1.81, 5.21, 23.75], [-7.22, -2.09, 24.2], [-1.81, 5.21, 25.94], [-7.23, -2.09, 26.38], [-1.81, 3.13, 28.27], [-7.23, -2.09, 30.16], [-1.82, 5.19, 30.68], [-1.8, 7.31, 6.61], [-1.8, -1.04, 7.15], [-3.61, 6.26, 9.02], [-1.81, -1.04, 10.92], [-1.81, 7.3, 11.36], [-1.81, -1.04, 13.1], [-1.81, 7.3, 13.54], [-3.61, 6.26, 15.44], [-1.81, 7.3, 17.33], [-1.81, -1.04, 17.78], [-1.81, 7.3, 19.52], [-1.81, -1.04, 19.96], [-3.61, 6.26, 21.86], [-1.81, -1.04, 23.75], [-1.81, 7.3, 24.2], [-1.81, -1.05, 25.94], [-1.81, 7.3, 26.38], [-3.62, 6.25, 28.29], [-1.82, 7.27, 30.18], [-1.79, -1.04, 30.67], [-3.44, 6.33, 53.89], [-4.33, -3.55, 52.46], [-0.78, -0.63, 52.44], [-7.95, 0.6, 50.74], [-4.34, 3.73, 50.45], [-3.46, 6.26, 48.79], [-7.07, 3.13, 48.79], [-0.75, -0.52, 47.0], [-4.36, -3.65, 47.0], [-7.97, 0.52, 45.21], [-4.36, 3.65, 45.21], [-7.07, 3.13, 43.43], [-6.17, -1.56, 43.43], [-0.75, -0.52, 41.64], [-4.36, -3.65, 41.64], [-7.07, -4.17, 39.85], [-7.97, 0.52, 39.85], [-7.03, 3.17, 38.08], [-6.15, -1.57, 38.05], [-4.4, -3.63, 36.44], [-0.77, -0.62, 36.15], [-7.08, -4.11, 34.64], [-7.96, 0.66, 34.32], [-7.07, 3.18, 33.16], [-6.14, -1.49, 53.89], [-1.62, 4.27, 52.46], [-5.3, 0.94, 52.44], [-3.43, -0.97, 50.74], [-7.05, -4.09, 50.45], [-6.17, -1.56, 48.79], [-2.56, 1.57, 48.79], [-5.26, 1.05, 47.0], [-1.65, 4.17, 47.0], [-3.46, -1.04, 45.21], [-7.07, -4.17, 45.21], [-2.56, 1.57, 43.43], [-3.46, 6.26, 43.43], [-5.26, 1.05, 41.64], [-1.65, 4.17, 41.64], [-4.36, 3.65, 39.85], [-3.46, -1.04, 39.85], [-2.56, 1.62, 38.08], [-3.46, 6.24, 38.08], [-1.7, 4.07, 36.4], [-5.28, 0.94, 36.08], [-4.18, 3.55, 34.29], [-3.47, -1.08, 34.44], [-2.44, 1.39, 33.17]], "largest_force_eV_per_A": 0.063}, "notes_on_the_results": {"warnings": ["PbTe's bare levels, and so the dipole, are those of its partly filled plane, and may be far from a real surface's. So may the line-up, where the crystals hardly bond.", "Spin–orbit coupling may close or invert PbTe's gap, so its edges may be out by a few tenths of an eV.", "The comparison with measurements had no search of the whole zone, and took every spin–orbit shift from r²SCAN, so it doesn't test how the edges of PbTe are found here."]}, "run_times": ["structure search with the learned potential PET-MAD and D3 (188 atoms): 366 s on 16 vCPUs (AMD EPYC).", "r²SCAN+rVV10 potentials and edges of a bulk crystal in our DFT code, 2 runs (2 to 10 atoms): 8 s each on 16 vCPUs (AMD EPYC, Intel Xeon).", "HSE06 band edges of a bulk crystal in our DFT code, 2 runs (2 to 10 atoms): 7 to 9 s each on 16 vCPUs (AMD EPYC).", "r²SCAN+rVV10 relaxation of a slab in our DFT code, 3 runs (48 to 188 atoms): 39 to 662 s each on 16 vCPUs (AMD EPYC, Intel Xeon).", "r²SCAN+rVV10 single point of a slab in our DFT code (188 atoms): 324 s on 60 vCPUs (AMD EPYC).", "r²SCAN+rVV10 single point of a slab in our DFT code, 2 runs (48 to 140 atoms): 46 to 240 s each on 16 vCPUs (AMD EPYC).", "HSE06 band edges of Zr₂N₂S, at listed points and over the zone, in our DFT code (10 atoms): 14 s on 16 vCPUs (AMD EPYC).", "HSE06 band edges of PbTe, at listed points and over the zone, in our DFT code (2 atoms): 8 s on 16 vCPUs (AMD EPYC).", "HSE06 band edges of PbTe over the zone, without and with spin–orbit coupling, each started from r²SCAN, in our DFT code (2 atoms): 23 s on 16 vCPUs (Intel Xeon)."]}